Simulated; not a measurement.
{"series": "Pairs of an interstitial Ga with a defect on a site of O in β-Ga2O3, at the charge +1", "what_changes": "the partner", "about": "These values are gathered from the members' own records, and the series may have further members that aren't given here. A pair of members is compared in the methods that have both. The methods disagree on it if two put it in opposite orders, each by more than any stated margin, and it's otherwise too close to tell if one is within that margin. Signs are counted likewise. A percentage is null where the mean size is within the margin. Agreement between methods doesn't show that they're right.", "quantities": [{"quantity": "the relaxation volume with the Fermi level tied to the conduction band's edge, in Å³", "methods_and_checks": ["Plane-wave PAW DFT, from supercells' stresses, with each method on its own lattice. Against measurements, and as a share of their mean size, HSE06 missed the volumes of 12 dopants in Si, Ge, GaAs and diamond by 20% on average, the pressure shifts of 16 levels in Si, Ge, GaAs and InP by 19%, and the traceless dipoles of 6 defects in Si and diamond by 26%, with every clear sign right. Most of those levels' shifts are largely the band's own. No other host was checked, and so no oxide or nitride."], "members": [{"member": "C on a site of O", "HSE06": 28.8, "DD-r²SCAN": 28.1, "r²SCAN": 28.5}, {"member": "S on a site of O", "HSE06": 40.5, "DD-r²SCAN": 39.2, "r²SCAN": 40.2}], "agreement": {"margin": 0.7, "all methods": {"on_each_member's_sign": {"agree": 2, "disagree": 0}, "on_each_pair's_order": {"agree": 1, "disagree": 0}}, "DD-r²SCAN against HSE06": {"on_each_member's_sign": {"agree": 2, "disagree": 0}, "on_each_pair's_order": {"agree": 1, "disagree": 0}, "mean_difference": -1.0, "mean_absolute_difference_as_percent_of_the_mean_size": 2.9, "mean_absolute_difference_in_changes_between_members_as_percent_of_their_mean_size": 5.1}, "r²SCAN against HSE06": {"on_each_member's_sign": {"agree": 2, "disagree": 0}, "on_each_pair's_order": {"agree": 1, "disagree": 0}, "mean_difference": -0.3, "mean_absolute_difference_as_percent_of_the_mean_size": 0.9, "mean_absolute_difference_in_changes_between_members_as_percent_of_their_mean_size": 0.0}}}]}